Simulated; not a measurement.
{"reaction": "Al(CH3CH(CH3)O)(CH3)2 + OH → Al(CH3CH(CH3)O)(CH2)(CH3) + H2O", "what": "Abstraction in the gas: OH takes H from C.", "abbreviations": {"CH3CH(CH3)O": "isopropoxide"}, "about": "One reaction of two uncharged molecules in the gas. The first is a precursor for atomic layer or chemical vapour deposition, a fragment of one or the product of its earlier exchanges, and the other a co-reactant, etchant, by-product or radical that it may meet. Such reactions run where doses overlap, and are only analogues of those on a surface. The reaction was listed by rule, so the same pair may react faster in another way, and its molecules may never have been made. Each is taken as a monomer, though some, such as BH3 and many of Al's, dimerise. Formulas show which atoms are joined, and no multiple bonds.", "method": {"program": "PySCF 2.15.1, in Gaussian basis sets with density fitting. Elements beyond Kr have scalar-relativistic core potentials, and lighter ones no relativity.", "search": "The learned potential OrbMol-v2 searched each molecule's shapes, conformers and spins. It sought the path from random guesses with the bonds half made, and by drawing the free molecules together, and followed each saddle down on both sides. Isomers of one complex are taken to interconvert freely.", "structures": "The lowest few forms of each molecule and the lowest path's saddles were relaxed in ωB97X-D3(BJ), in def2-TZVP with def2-SVP on C and H. So were that path's intermediates, and the reactants' complex and the deepest one where the potential binds them by over 34 kJ/mol, in one whole spin. That functional also gave the harmonic vibrations (by finite differences), the dipoles, the Mayer bond orders and the Hirshfeld charges, whose free atoms are spherical, spin-restricted Hartree–Fock ones.", "energies": "Single points on those structures in def2-TZVPD, with no counterpoise correction. ωB97M-V is the main method, and each molecule has the spin that is lowest in it. Open shells are unrestricted, and so is a singlet saddle, pair's complex or molecule with a partly filled d shell, where ωB97X-D3(BJ) finds that lower. Those states were tested for stability only in that functional, from which the others start. The d⁰ molecules of Cr, Ru and Os were tested too, unless a doubt says otherwise, but are taken as open shells only where all four functionals prefer that by 8 kJ/mol or more, since exact exchange favours it. Other singlet molecules are restricted and untested. r²SCAN has no exact exchange, and usually puts barriers too low. Spin–orbit coupling is left out, but for the levels of free O, OH and halogen atoms, which are from separate first-order PBE0 runs in our DFT code.", "CCSD(T)": "On restricted Hartree–Fock orbitals with a frozen core, in def2-TZVPP, plus MP2's change on going to def2-QZVPP. It isn't extrapolated to a complete basis. Transition metals' outer s and p shells, and the d shells of Ga to Br and In to I, are correlated in these valence bases with no counterpoise correction, which overbinds their saddles and complexes (by up to 26 kJ/mol, or 39%, in a few tests in MP2).", "thermal_terms": "Ideal gases at 1 bar, of rigid rotors with unscaled harmonic vibrations, each in one conformer. The entropy of modes under about 100 cm⁻¹ is damped by Grimme's formula. All the methods share these terms.", "rates": "Transition-state theory from the free reactants over each saddle, with Eckart's tunnelling. That is in series with their meeting, as hard spheres 5 Å across, and with the products' parting, by detailed balance with such a meeting (or for a single product, with its falling apart at kT/h). They're forward rates, in the limit of high pressure, with any complex in a steady state. An error of 10 kJ/mol changes one eightfold at 300 °C. The shared entropies' error can be tenfold too, and isn't in the spread."}, "known_errors": ["Against measurements on small molecules, ωB97M-V missed three of our five marks. Its reaction enthalpies are off by 7 kJ/mol on average (8%) in 27 cases with no transition metal, which passed, and by 20 (24%) in 14 with one, which missed. Its 16 rates of abstraction are off threefold on average, which passed. Its 12 other rates are off twentyfold, and their changes between like cases by 106%, which missed. The worst are its only two of transition metals: Ti(NMe2)4 with NH3 is ten million times too slow, for no known reason, and Fe(CO)4 with H2, which changes spin, 20,000 times too fast. Its 20 activation energies are off by 7 kJ/mol (42%), which missed. In that order CCSD(T), which lacks that Ti case, is off by 6%, 16%, elevenfold, eightfold and 21%. Four more cases have no calculated rate. Nearly all the rates are of silanes and germanes, and none is of Mo, W, Ru, Rh or Ir, nor of an exchange between centres, a silylation, an addition to an oxo or a transfer of O.", "In 47 random cases with a rate, most of them small, a separate search from other random starts gave one over ten times higher in 1 (2%), by 300,000 times, and over ten times lower in 2.", "DFT refines only the potential's lowest saddle for a stage, unless that fails. "], "molecules": {"Al(CH3CH(CH3)O)(CH3)2": {"spin": "singlet", "reacting_bonds": ["C–H 1.10 Å, order 0.93"], "charges_e": ["Al +0.61", "C -0.31"], "dipole_D": 0.99, "symmetry_number": 1}, "OH": {"spin": "doublet", "dipole_D": 1.75, "symmetry_number": 1}, "Al(CH3CH(CH3)O)(CH2)(CH3)": {"spin": "doublet", "charges_e": ["Al +0.58"], "dipole_D": 1.12, "symmetry_number": 1}, "H2O": {"spin": "singlet", "reacting_bonds": ["O–H 0.96 Å, order 1.00"], "dipole_D": 2.05, "symmetry_number": 2}}, "reaction_enthalpy_at_298_K_kJ_mol": {"ωB97M-V": -75.2, "PW6B95-D3(BJ)": -73.8, "PBE0-D3(BJ)": -75.3, "r²SCAN-D4": -81.0, "CCSD(T)": -82.8, "range": "9.0 kJ/mol, 12% of their mean size", "signs": "agree"}, "of_which_zero_point_kJ_mol": 0.5, "reaction_entropy_at_298_K_J_mol_K": 2.0, "ωB97M-V_reaction_free_energy_at_1_bar_kJ_mol": {"100 °C": -76.2, "200 °C": -76.9, "300 °C": -77.7, "400 °C": -78.5}, "paths": [{"whole_spin": "doublet", "tries": 224, "path": "The lowest found. A lower one may exist.", "stages": [{"saddle_between": "the reactants' complex and the products' complex, by descents on the potential, whose saddle is like this one", "imaginary_mode_cm-1": "1195i", "enthalpy_over_the_free_reactants_at_298_K_kJ_mol": {"ωB97M-V": -96.5, "PW6B95-D3(BJ)": -98.2, "PBE0-D3(BJ)": -107.7, "r²SCAN-D4": -125.3, "range": "28.8 kJ/mol, 27% of their mean size", "signs": "agree"}, "of_which_zero_point_kJ_mol": -0.4, "entropy_at_298_K_J_mol_K": -164.1, "parting": ["C–H 1.44 Å, order 0.43"], "forming": ["O–H 1.23 Å, order 0.45"], "other_bonds_between_the_two": ["Al–O 1.87 Å, order 0.70"], "charge_on_the_first_reactants_atoms_e": 0.09, "spin_on_them": 0.94, "structure_Å": "Al 0.00 0.00 0.00; C -0.34 1.04 1.61; H -1.34 1.51 1.59; H -0.30 0.40 2.51; H 0.40 1.84 1.74; C 0.40 1.18 -1.70; H -0.08 0.94 -2.66; H 0.65 2.25 -1.62; H 1.39 0.26 -1.20; C -3.21 -0.62 -0.85; H -2.97 0.42 -0.58; H -3.08 -0.73 -1.94; H -4.27 -0.80 -0.62; C -2.31 -1.61 -0.11; H -2.46 -1.46 0.98; C -2.64 -3.06 -0.46; H -1.96 -3.74 0.08; H -3.68 -3.30 -0.19; H -2.50 -3.23 -1.54; O -0.95 -1.36 -0.43; O 1.77 -0.52 -0.33; H 1.88 -1.41 -0.67"}], "lowest_complexes_found": [{"what": "the reactants' complex", "enthalpy_over_the_free_reactants_at_298_K_kJ_mol": {"ωB97M-V": -212.6, "PW6B95-D3(BJ)": -218.3, "PBE0-D3(BJ)": -212.8, "r²SCAN-D4": -232.0, "range": "19.4 kJ/mol, 9% of their mean size", "signs": "agree"}, "entropy_at_298_K_J_mol_K": -142.5, "parting": ["C–H 1.09 Å, order 0.95"], "forming": ["O–H 3.01 Å, order 0.00"], "other_bonds_between_the_two": ["Al–O 1.72 Å, order 1.17"], "charge_on_the_first_reactants_atoms_e": 0.26, "spin_on_them": 0.98}]}], "rates": {"°C": [100, 200, 300, 400], "log10_rate_constant_cm3_per_molecule_and_s": {"ωB97M-V": [-9.2, -9.2, -9.1, -9.1], "PW6B95-D3(BJ)": [-9.2, -9.2, -9.1, -9.1], "PBE0-D3(BJ)": [-9.2, -9.2, -9.1, -9.1], "r²SCAN-D4": [-9.2, -9.2, -9.1, -9.1], "range": [0.0, 0.0, 0.0, 0.0]}, "ωB97M-V_log10_chance_per_collision": [0.0, 0.0, 0.0, 0.0], "ωB97M-V_limited_at_300_°C_by": "the reactants' meeting, so this is only a ceiling, and the need to line up can make the real rate far lower", "ωB97M-V_tunnelling_factor_at_the_highest_saddle": [1.0, 1.0, 1.0, 1.0]}, "doubts": ["Some of these results are doubtful; see the notes after them."], "notes_on_the_results": {"doubts": ["Its highest saddle lies below the free reactants in electronic energy, where transition-state theory overstates the rate. No barrier was sought on the way into the complex before it.", "At 100 °C and 1 bar a complex's free energy in ωB97M-V is 83 kJ/mol under both the free reactants' and the products'. So once collisions have cooled it the pair can be held there, and the products may come far more slowly than this rate, which counts only free reactants."]}, "run_times": ["search over shapes, conformers and spins, with the learned potential OrbMol-v2, 4 runs (2 to 20 atoms): 9 to 78 s each on 4 vCPUs (AMD EPYC, Intel Xeon).", "ωB97X-D3(BJ) relaxations and vibrations, and single points in four functionals, in PySCF, 2 runs (19 to 20 atoms): 726 to 1,103 s each on 8 vCPUs (AMD EPYC).", "ωB97X-D3(BJ) relaxations and vibrations, and single points in four functionals, in PySCF, 2 runs (2 to 3 atoms): 7 to 18 s each on 4 vCPUs (AMD EPYC).", "search for a reaction's path, with the learned potential OrbMol-v2, 2 runs (22 atoms): 557 to 872 s each on 16 vCPUs (AMD EPYC).", "ωB97X-D3(BJ) saddle search and vibrations, and single points in four functionals, in PySCF (22 atoms): 1,526 s on 8 vCPUs (AMD EPYC).", "ωB97X-D3(BJ) relaxation of a complex, its vibrations, and single points in four functionals, in PySCF (22 atoms): 2,151 s on 8 vCPUs (AMD EPYC).", "CCSD(T) in a triple-zeta basis, and MP2 in that and a quadruple-zeta one, in PySCF (20 atoms): 2,099 s on 16 vCPUs (Intel Xeon).", "CCSD(T) in a triple-zeta basis, and MP2 in that and a quadruple-zeta one, in PySCF, 2 runs (2 to 3 atoms): 5 s each on 4 vCPUs (AMD EPYC).", "CCSD(T) in a triple-zeta basis, and MP2 in that and a quadruple-zeta one, in PySCF (19 atoms): 11,854 s on 32 vCPUs (Intel Xeon)."]}